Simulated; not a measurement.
{"step": "CH3CH* → CH3* + CH*", "face": "HfSi(210)", "method": "r²SCAN+rVV10 single points in two plane-wave PAW programs, our DFT code and VASP 6.6.1 (at 600 eV, mostly on its GW or hard potentials, with real-space projectors and from a rough start in RPBE), on a saddle and the minima on its two sides, as rev-vdW-DF2 made them from a learned potential's path. They share the slab of 48 atoms, the k-mesh and the smearing. Both values are without spin, so that they can be compared. rev-vdW-DF2 found no moment at the saddle, though r²SCAN may have a lower, magnetic state. The minima needn't be the lowest states of the reactants and products, and a star marks what is adsorbed. This tests the programs, and says nothing of the functional's own error.", "bonded": {"before": "C to 2 Hf and 1 Si; H to 1 Hf (×2); C to 1 Hf", "top": "C to 2 Hf and 1 Si; C to 1 Hf", "after": "C to 2 Hf and 1 Si; C to 1 Hf"}, "top_above_the_minimum_before_it_eV": {"our DFT code": 1.64, "VASP": 1.651, "difference": "0.011 eV, 0.7% of their mean size"}, "top_above_the_minimum_after_it_eV": {"our DFT code": 0.549, "VASP": 0.542, "difference": "0.007 eV, 1.3% of their mean size"}, "run_times": ["r²SCAN+rVV10 single point on a slab in our DFT code, with a search for lower electronic states, 3 runs (54 atoms): 109 to 480 s each on 16 vCPUs (AMD EPYC, Intel Xeon)."]}